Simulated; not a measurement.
{"film": "amorphous InGaZnO₄ of low density (4.75 g/cm³)", "defect": "one Cl in place of an O", "series": "Cl atoms in place of O in amorphous InGaZnO₄ of low density (4.75 g/cm³), from site to site", "method": "Plane-wave PAW DFT in our DFT code, at the one k-point (¼, ¼, ¼) and at the film's own fixed lattice. r²SCAN found the structures, with the middle of a smooth cutoff at 330 eV in the searches and then at 540 eV. HSE06, DD-PBE0 and HISS are single points at those structures, at 510 eV. DD-PBE0 has 1/ε∞ = 0.337 of exact exchange, by the film's calculated ε∞, and HISS is a double range-separated hybrid. An even number of electrons was relaxed without spin, and then tested for a lower magnetic state in r²SCAN, but not in the hybrids. \"HSE06, relaxed\" is no single point, but has each structure converged again in HSE06. At each charge DFT relaxed starting structures about the site. Where a first round of those gave a form of the wanted sort, with an even number of electrons, a learned potential proposed more. The lowest form of that sort was taken, which needn't be the lowest in the cell. Where hops were searched, it then settled, step by step, into any lower minimum that it reaches with its charge kept, either over less than 0.2 eV or, if that minimum is no hop away, by a way no higher than its lowest hop. The film wasn't annealed about it. At +1 it's the ion Cl⁻ at the chosen O's site, or within 2.5 Å of it. At −1, r²SCAN searched for a form that traps two further electrons on metals, of which one lies within 4.2 Å of that site or of the ion. Where there is none, or the level (+1/−1) lies over the conduction edge, it's a shallow donor as far as this search shows, and any such trap is at most metastable. Its starts had the ion at or beside its site, so that form and level are for an ion that has had no time to diffuse away. Parting into a neutral vacancy and a distant ion is often lower, and is estimated apart, where both were calculated. That adds the vacancy's formation energy to that of the added ion that is its cell's lowest in r²SCAN, with no interaction or barrier. Charge 0 wasn't searched, since all three traps of one electron that we tested gave it to the band in a larger cell. A hop moves the defect by over 1.5 Å, or changes which anions are bonded to each other. It keeps its charge all the way, and in r²SCAN has a barrier back of at least 0.15 eV. Ways on which the charge leaves for a band weren't aimed at, and don't count. A move of under 2.5 Å counts only if the ion both loses a metal and gains one. Changing places with an O was hardly searched. A hop may only cross the void that it's in, and leaving that can take several times as much, so the lowest doesn't show how mobile it is. Its hops were aimed at places between the film's atoms. Most leave its own site vacant, though an O may move in. Those by way of a second vacancy, which may be far lower, weren't searched. A hop's barrier is r²SCAN's highest saddle over the start, with no zero-point energy or correction for images. Where it has several, those within 0.1 eV of that one were tested too, and some lower ones, as where its prefactor is large. Its rate adds the waiting time over any of them that lengthens the wait by a quarter or more in some method. An untested one may still be the slowest. A rate is along that one way, and counts no time in any minimum but the start. A hop's end may fall further. A single hop may be undone, so these aren't the activation energies of diffusion. Climbing-image nudged elastic bands (NEBs) ran towards the likeliest neighbouring minima. A saddle was sought at each hump, and any that converged was relaxed down both sides, until saddles, or NEBs with no hump, joined the two ends, or a few rounds had run. The lowest hops found are given, with each sort of end in turn. Rates are from harmonic transition-state theory with quantum modes and no thermal expansion, times Skodje and Truhlar's tunnelling factor for a parabolic barrier. A prefactor is one saddle's rate divided by exp(−barrier/kT), so it includes the zero-point energy, which the barrier leaves out. Every method's rate has r²SCAN's prefactor, in which any other mode within 15 cm⁻¹ of zero counts as 15. The modes are the whole cell's, at the lower cutoff. Structures and charges are r²SCAN's. A way that was still unjoined after a few rounds of NEBs was dropped, unless those put it under every joined hop, in which case more were run. In, Ga and Zn count as bonded to O, F or N within 2.65, 2.35 and 2.5 Å, and to Cl within 0.35 more. Two anions are bonded within 2.1 Å, or 2.3 with Cl. A metal's count of O leaves out an added O₂. Its bond to O is broken or made if it passes that length by 0.15 Å on both sides.", "film's_making": "The film is modelled by 8 cubic, periodic and stoichiometric cells of 168 atoms, with no surface and no hydrogen of their own. A learned potential cooled each from a melt, at 10 K/ps from 1,900 to 700 K, in a swollen box that it then released, which left it less dense, with wider voids. r²SCAN relaxed the cells to zero pressure, though a cube keeps a shear stress of about 1 GPa, and aged them: it put a vacancy (neutral, and +2) or a proton at each O, or a hydride beside each metal atom, relaxed, undid that and relaxed again, and kept any form that was over 0.04 eV lower with no O–O or metal–metal bond. A wider search can still find lower ones. A sputtered or ALD film isn't made so, and its structure may differ.", "known_errors": "At 14 sites of seven such defects in two compositions, r²SCAN's search was repeated with about twice the starts and paths. Two, of F and Cl in an O's place, found lower starts and hadn't ended. Of the others' 14 lowest barriers, eight stayed within 0.05 eV, and six fell, by 3 to 23%, so a lower hop is often missed. Converged again in cells four times as large, in r²SCAN at the lower cutoff, 13 barriers moved by 0.06 eV (root mean square; 4% of their mean), and one of them by about 20%. Another, which moves 26 atoms, didn't converge there. At the same structures, 94 r²SCAN barriers, none of them O₂'s, differed in VASP by 0.05 eV (root mean square; 4% of their mean), and the oxide ion's by 9%. Against the RPA at the same structures, 131 barriers of F, Cl, N₂ and the oxide ion differed by 8% in r²SCAN, 4% in HSE06, 5% in DD-PBE0 and 14% in HISS (root mean squares, over their mean of 1.3 eV). These defects' prefactors weren't tested, and nor was the harmonic approximation.", "lab_check": "We know of no measured barrier or rate that is surely this defect's, so these values are unchecked.", "cell": {"atoms": "In24 Ga24 Zn24 O96", "side_Å": 13.65, "film's_density_g/cm³": 4.75}, "site": "cell 3, site 119 (InZn3), an O that was chosen at random, apart from its cell's others", "charges": [{"charge": "+1", "start": {"it_is": "a chloride ion", "its_anions": [{"atom": "Cl", "its_metals_(and_how_many_O_each_has)": "Zn at 2.45 Å (3 O), In at 2.61 Å (4 O), Zn at 2.63 Å (3 O), Zn at 2.82 Å (3 O)", "Bader_charge_e": -0.67}]}, "search": "72 relaxations at neighbouring places, 49 NEBs and 41 saddles, some of which may be the same", "hops": [{"hop": "Cl moves to another place", "its_move_Å": 1.81, "its_metals": {"kept": "Zn2", "lost": "InZn", "gained": "In"}, "from_its_site_at_the_start_and_the_end_Å": [1.2, 2.8], "an_O_ends_within_1_Å_of_where_it_was": false, "saddles_on_the_way": 2, "at_the_highest": "a rearrangement on the way", "film's_change": {"furthest_move": "Cl by 1.81 Å", "move_over_0.5_Å": "1 Cl, 5 O, 1 In and 2 Zn", "bonds_broken": "3 In–O and 1 Zn–O", "bonds_made": "3 In–O and 3 Zn–O"}, "saddle": {"its_unstable_mode_moves_most": "O", "its_anions": [{"atom": "Cl", "its_metals_(and_how_many_O_each_has)": "Zn at 2.48 Å (3 O), Zn at 2.54 Å (3 O), In at 2.60 Å (4 O)", "Bader_charge_e": -0.66}], "moving_O's_metals": "Zn at 1.85 Å (3 O), Zn at 2.00 Å (4 O), In at 2.18 Å (6 O)", "atoms_within_3.5_Å_of_the_moving_O_xyz": "O 0.00 0.00 0.00; Zn -1.66 0.73 -0.39; Zn 1.61 -0.37 1.12; In 0.94 -1.04 -1.67; O 2.47 0.27 -0.62; O 1.37 -2.33 0.48; In -0.69 -2.56 0.73; In 1.52 2.24 -0.62; O -0.68 -2.36 -1.63; O -2.14 0.28 -2.21; Cl -2.95 -1.33 0.35; O -2.83 1.78 0.69; O 0.52 2.30 -2.47; O 1.79 2.52 1.45; O 1.63 -0.31 3.01", "imaginary_wavenumber_cm⁻¹": 117}, "end": {"it_is": "a chloride ion", "its_anions": [{"atom": "Cl", "its_metals_(and_how_many_O_each_has)": "Zn at 2.50 Å (3 O), Zn at 2.51 Å (3 O), In at 2.80 Å (5 O)", "Bader_charge_e": -0.7}]}, "end_over_the_start_eV": {"r²SCAN": 0.03, "HSE06": 0.25, "DD-PBE0": 0.43, "HISS": 0.56, "HSE06, relaxed": 0.26}, "barrier_eV": {"r²SCAN": 0.35, "HSE06": 0.51, "DD-PBE0": 0.65, "HISS": 0.77, "HSE06, relaxed": 0.49}, "barrier's_range_across_methods": {"eV": 0.42, "percent_of_their_mean": 76}, "zero-point_change_eV": -0.08, "rates": {"100 °C": {"prefactor_THz": 26.0, "log10_of_the_rate_per_second": {"r²SCAN": 8.7, "HSE06": 6.5, "DD-PBE0": 4.6, "HISS": 3.1, "HSE06, relaxed": 6.8}, "range_in_decades": 5.7}, "250 °C": {"prefactor_THz": 18.0, "log10_of_the_rate_per_second": {"r²SCAN": 9.9, "HSE06": 8.3, "DD-PBE0": 7.0, "HISS": 5.9, "HSE06, relaxed": 8.5}, "range_in_decades": 4.0}, "400 °C": {"prefactor_THz": 15.0, "log10_of_the_rate_per_second": {"r²SCAN": 10.6, "HSE06": 9.4, "DD-PBE0": 8.3, "HISS": 7.4, "HSE06, relaxed": 9.5}, "range_in_decades": 3.1}}}], "barriers_of_the_other_hops_that_were_found,_in_r²SCAN_at_the_lower_cutoff_eV": [1.15, 1.18, 1.68, 1.77, 1.8, 1.97, 2.92], "notes": ["While its hops were searched, it settled 0.20 eV under the first search's lowest form, in r²SCAN, and they start from there.", "r²SCAN's search also met a minimum 0.57 eV under the start, with the defect 5.4 Å away and 20 of the atoms moved by over 0.5 Å. That may be a gain of the film's own."]}], "note_on_the_runs": "A run of rough relaxations has up to four, with the time of all and the steps of the longest.", "run_times": ["rough r²SCAN relaxations of a search, in our DFT code, 20 runs (168 atoms): 374 to 1,816 s each on 4 vCPUs (AMD EPYC, Intel Xeon).", "rough r²SCAN bands, with their saddles and descents, in our DFT code, 49 runs (168 atoms): 220 to 6,802 s each on 4 vCPUs (AMD EPYC, Intel Xeon).", "r²SCAN saddle search and single point, in our DFT code (168 atoms): 407 s on 8 vCPUs (Intel Xeon).", "single points in HSE06, DD-PBE0, HISS, with the search for lower states, in our DFT code, 2 runs (168 atoms): 43 to 64 s each on one H100.", "HSE06 saddle search and single point, in our DFT code (168 atoms): 49 s on one H100.", "r²SCAN relaxation and single point, in our DFT code (168 atoms): 492 s on 8 vCPUs (Intel Xeon).", "HSE06 relaxation and single point, in our DFT code (168 atoms): 33 s on one H100.", "the whole cell's rough r²SCAN force constants, by finite differences, in our DFT code, 2 runs (168 atoms): 204 to 222 s each on one H100."]}